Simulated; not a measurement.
{"material": "Fm-3m ScSb(100) on Pnma SrCaGe(001)", "family": "metals on semiconductors and insulators", "design": {"substrate": "SrCaGe", "film": "ScSb", "fit": 1}, "method": "One abrupt interface between two stoichiometric slabs in vacuum, at 0 K, with the film strained to the substrate. Indices are on the axes of each space group's standard setting. Each crystal was relaxed beforehand in r²SCAN+rVV10 in VASP. The learned potential PET-MAD ranked its faces and endings, and with D3 chose the arrangement, and but for magnetic metals and some other magnets set the film's thinning and inner displacements and each slab's far face, which DFT holds as they are. r²SCAN+rVV10 in our DFT code (PAW, 480 eV, dipole correction) relaxed up to 6 Å on each side of the interface, and the same atoms of each slab alone, for up to three pairs of endings. The values are those of the pair with the highest work of separation less the cost of its two cuts, which is the potential's less what the bare slabs gain in DFT. Band edges are those of the unstrained bulk crystals in HSE06, plus any spin–orbit shift from r²SCAN in VASP, lined up by the atoms' potentials in each slab's middle, and followed to the interface along any field there.", "check_against_measurements": {"summary": "The barriers were compared with published measurements on 249 pairs, whatever face was measured and with a pair's two barriers related by its measured gap, and were 0.45 eV off for electrons and 0.53 for holes (root mean square), with the largest misses on wide gaps. Their differences between two substrates under one metal beat predicting none, though for electrons only narrowly without the gaps of over 5 eV, but those between two metals on one substrate didn't: they were 0.44 eV off against 0.38, though 70% of those measured at 0.2 eV or more had the right sign. The works were compared with those of 62 pairs, mostly from liquid drops on ceramics or glass and then raised by 28% (the median by which the solid metals' calculated surface energies exceed their liquids' measured surface tensions), and were 0.76 J/m² too high on average, most of all on nitrides, SiC and diamond, and their differences were worse than predicting none (1.04 against 0.54 J/m²). The dipole is unchecked. Where two metals' barriers were calculated to differ by 0.65 eV or more, the measured difference was typically a third of that, so a ranking of metals is the calculation's, and may not hold in real contacts. The 25 electron barriers that were calculated at 0.6 eV or less, with 1.5 eV or more for holes, were 0.5 eV too low on average. About a fifth of the library was added after this comparison: most of its magnets, ordered alloys and semimetals, every crystal of over 24 atoms, and those with Pr, Nd or a noble gas. Eleven electron barriers with those metals, seven of them Cr's, were then 0.77 eV off, or 0.43 without Cr on BN, which was 2.2 eV too low. Three more were stopped unfinished.", "properties": {"electron barrier": {"bar": "missed, with an error in a change of substrate of 0.63 eV, against a bar of 0.40 and 1.31 for predicting no change", "least_change_taken_as_resolved": "0.65 eV"}, "hole barrier": {"bar": "missed, with an error in a change of substrate of 0.80 eV, against a bar of 0.40 and 1.71 for predicting no change", "least_change_taken_as_resolved": "0.8 eV"}}, "failed": {"a barrier's change between two metals on one substrate": "an error of 0.44 eV, against a bar of 0.40 and 0.38 for predicting no change", "work of separation": "an error in a change of 1.04 J/m², against a bar of 0.45 and 0.54 for predicting no change"}}, "known_limit": "Against measurements of liquid metals on crystals with a gap, this method's works of separation did worse than predicting no change. They are those of ideal, clean faces, and can be many times the measured ones, above all on diamond, SiC and nitrides.", "warnings": ["Nothing tests how far the two crystals would react in time, or whether this interface could be grown. Other faces, endings or oxygen contents can give very different values."], "substrate": {"formula": "SrCaGe", "space_group": "Pnma", "lattice_lengths_A": [8.089, 4.923, 9.116], "face": "(001)", "cells_in_the_ending": 1, "outer_planes_before_relaxing": "Sr, CaGe at 0.8 Å, CaGe at 2.5 Å", "on_the_relaxed_bare_face": "each element's outermost atom lies at a depth of 0.0 Å for Sr, 0.8 Å for Ca and 0.8 Å for Ge", "hse06_gap_eV": 0.86, "r2scan_rvv10_gap_without_spin_orbit_coupling_eV": 0.73, "spin_orbit_coupling_included": true, "bare_ionisation_energy_eV": 2.68, "bare_electron_affinity_eV": 1.82}, "film": {"formula": "ScSb", "space_group": "Fm-3m", "lattice_lengths_A": [5.872, 5.872, 5.872], "face": "(100)", "cells_in_the_ending": 1, "outer_planes_before_relaxing": "ScSb, ScSb at 2.9 Å", "on_the_relaxed_bare_face": "each element's outermost atom lies at a depth of 0.0 Å for Sb and 0.3 Å for Sc", "note": "The lattice lengths are the unstrained crystal's, and the bare levels the strained film's.", "bare_work_function_eV": 4.3}, "fit": "7 cells of ScSb(100) on 3 of SrCaGe(001), with [01-3] along [1-10], in 119.5 Å² and 146 atoms; the film is strained by +2.0% and −3.0% in the plane and +0.4% along its normal", "values": {"electron_barrier_eV": 0.45, "hole_barrier_eV": 0.4, "work_of_separation_J_per_m2": 0.89, "shortest_distance_across_A": 2.81, "interface_dipole_eV": 2.03}, "standard_errors": {}, "definitions": {"electron_barrier_eV": "The substrate's conduction edge less the Fermi level.", "hole_barrier_eV": "The Fermi level less the substrate's valence edge.", "work_of_separation_J_per_m2": "The energy to part the interface into two relaxed slabs, with the film still strained.", "shortest_distance_across_A": "The shortest distance between an atom of the substrate and one of the film.", "interface_dipole_eV": "How far joining raises the film's levels against the substrate's, from where a common vacuum level puts them."}, "search": ["the learned potential PET-MAD, with D3's dispersion, relaxed 32 placings, and has a work of separation of 1.00 J/m² for this one", "SrCaGe ends, before relaxing and in one cell of its face, in Sr, CaGe at 0.8 Å, CaGe at 2.5 Å", "ScSb ends, before relaxing and in one cell of its face, in ScSb, ScSb at 2.9 Å"], "other_endings": [], "bonding": "shortest distance across 2.81 Å (Sc–Ge, the film's atom first); contacts within 1.17 times their covalent radii and 0.7 Å of both atoms' shortest: Sc–Ge 1.7 per nm² at 2.81–2.93 Å, Sb–Ge 0.8 per nm² at 2.93 Å, Sb–Sr 3.3 per nm² at 3.09–3.47 Å, Sb–Ca 3.3 per nm² at 3.14–3.55 Å, Sc–Sr 2.5 per nm² at 3.42–3.76 Å, Sc–Ca 0.8 per nm² at 3.85 Å", "structure": {"cell_A": [[4.923, 8.089, 0.0], [-9.845, 8.089, 0.0], [0.0, 0.0, 46.08]], "symbols": "Sr Ge Ca Ca Ge Sr Sr Ge Ca Ca Ge Sr Sr Ge Ca Ca Ge Sr Sr Ge Ca Ca Ge Sr Sr Ge Ca Ca Ge Sr Sr Ge Ca Ca Ge Sr Sr Ge Ca Ca Ge Sr Sr Ge Ca Ca Ge Sr Sr Ge Ca Ca Ge Sr Sr Ge Ca Ca Ge Sr Sr Ge Ca Ca Ge Sr Sr Ge Ca Ca Ge Sr Sr Ge Ca Ca Ge Sr Sr Ge Ca Ca Ge Sr Sr Ge Ca Ca Ge Sr Sc Sb Sc Sb Sc Sb Sc Sb Sc Sb Sc Sb Sc Sb Sc Sb Sc Sb Sc Sb Sc Sb Sc Sb Sc Sb Sc Sb Sc Sb Sc Sb Sc Sb Sc Sb Sc Sb Sc Sb Sc Sb Sc Sb Sc Sb Sc Sb Sc Sb Sc Sb Sc Sb Sc Sb", "substrate_atoms": 90, "positions_from_the_learned_potential_A": [[-1.23, 11.81, 6.58], [-3.69, 10.06, 7.42], [-8.62, 7.1, 7.4], [-1.23, 9.22, 8.88], [-6.16, 6.14, 9.02], [-3.69, 12.03, 9.81], [-8.61, 7.97, 11.09], [-1.23, 10.25, 11.77], [-6.15, 5.24, 12.06], [-3.69, 10.94, 13.42], [-3.69, 14.02, 13.71], [-1.23, 8.26, 14.37], [-1.23, 12.31, 15.67], [-3.69, 9.98, 16.33], [-3.69, 14.98, 16.62], [-1.23, 9.28, 17.97], [-6.15, 6.2, 18.26], [-3.69, 11.96, 18.93], [-8.61, 7.91, 20.22], [-1.23, 10.25, 20.89], [-6.15, 5.24, 21.18], [-3.69, 10.94, 22.53], [-3.69, 14.02, 22.82], [-1.24, 8.26, 23.53], [-1.25, 12.25, 24.7], [-3.73, 9.97, 25.45], [-3.68, 15.05, 25.8], [-1.26, 9.23, 27.29], [-6.14, 5.99, 27.25], [-3.73, 12.24, 27.79], [-6.15, 11.81, 6.58], [-8.62, 10.06, 7.42], [1.23, 7.1, 7.4], [-6.15, 9.22, 8.88], [3.69, 6.14, 9.02], [1.23, 3.94, 9.81], [1.23, 7.97, 11.09], [-6.15, 10.25, 11.77], [-6.15, 13.33, 12.06], [1.23, 2.85, 13.42], [1.23, 5.93, 13.71], [-6.15, 8.26, 14.37], [-6.15, 12.31, 15.67], [-8.61, 9.98, 16.33], [1.23, 6.89, 16.62], [-6.15, 9.28, 17.97], [3.69, 6.2, 18.26], [1.23, 3.87, 18.93], [1.23, 7.91, 20.22], [-6.15, 10.25, 20.89], [-6.15, 13.33, 21.18], [1.23, 2.85, 22.53], [1.23, 5.93, 22.82], [-6.16, 8.26, 23.54], [-6.14, 12.25, 24.71], [-8.6, 9.94, 25.44], [1.22, 7.05, 25.75], [-6.13, 9.06, 27.35], [3.62, 6.13, 27.15], [1.22, 4.12, 27.64], [-1.23, 3.72, 6.58], [1.23, 10.06, 7.42], [-3.7, 7.1, 7.4], [-1.23, 1.13, 8.88], [-1.24, 6.14, 9.02], [-3.69, 3.94, 9.81], [-3.69, 7.97, 11.09], [-1.23, 2.16, 11.77], [-1.23, 5.24, 12.06], [1.23, 10.94, 13.42], [-3.69, 5.93, 13.71], [3.69, 8.26, 14.37], [-1.23, 4.22, 15.67], [1.23, 9.98, 16.33], [-3.69, 6.89, 16.62], [-1.23, 1.19, 17.97], [-1.23, 6.2, 18.26], [-3.69, 3.87, 18.93], [-3.69, 7.91, 20.22], [-1.23, 2.16, 20.89], [-1.23, 5.24, 21.18], [1.23, 10.94, 22.53], [-3.69, 5.93, 22.82], [3.71, 8.23, 23.52], [-1.22, 4.19, 24.7], [1.23, 9.99, 25.42], [-3.72, 7.01, 25.78], [-1.23, 1.04, 27.17], [-1.26, 6.19, 27.25], [-3.68, 4.07, 27.68], [-7.5, 11.76, 39.18], [-8.2, 8.87, 39.5], [-8.21, 8.87, 36.45], [-7.5, 11.76, 36.35], [-7.49, 11.82, 33.44], [-8.2, 8.89, 33.53], [-8.23, 8.85, 30.75], [-7.45, 11.69, 30.48], [0.23, 7.14, 39.18], [-0.47, 4.25, 39.5], [-0.47, 4.24, 36.45], [0.23, 7.13, 36.35], [0.25, 7.1, 33.49], [-0.48, 4.24, 33.54], [-0.5, 4.29, 30.75], [0.18, 7.04, 29.69], [-1.17, 1.36, 39.18], [3.05, 6.56, 39.5], [3.05, 6.56, 36.45], [-1.17, 1.36, 36.35], [-1.18, 1.3, 33.4], [3.02, 6.57, 33.25], [3.16, 6.52, 29.89], [-1.17, 1.45, 30.25], [-1.88, 10.61, 39.18], [-2.58, 7.72, 39.5], [-2.58, 7.71, 36.45], [-1.88, 10.6, 36.35], [-1.85, 10.63, 33.39], [-2.54, 7.73, 33.43], [-2.57, 7.62, 30.56], [-1.86, 10.6, 30.19], [-3.28, 4.83, 39.18], [0.94, 10.03, 39.5], [0.94, 10.02, 36.45], [-3.28, 4.82, 36.35], [-3.33, 4.84, 33.51], [0.93, 9.98, 33.5], [0.91, 9.9, 30.71], [-3.32, 4.77, 30.66], [-3.99, 14.07, 39.18], [-4.69, 11.18, 39.5], [-4.69, 11.18, 36.45], [-3.99, 14.07, 36.35], [-4.0, 14.09, 33.45], [-4.67, 11.16, 33.62], [-4.65, 11.21, 30.92], [-3.96, 14.08, 30.51], [-5.39, 8.3, 39.18], [-6.1, 5.4, 39.5], [-6.1, 5.4, 36.45], [-5.39, 8.29, 36.35], [-5.39, 8.24, 33.43], [-6.12, 5.41, 33.35], [-6.06, 5.65, 30.12], [-5.35, 8.45, 30.39]], "relaxed_positions_A": [[-1.23, 11.81, 6.58], [-3.69, 10.06, 7.42], [-8.62, 7.1, 7.4], [-1.23, 9.22, 8.88], [-6.16, 6.14, 9.02], [-3.69, 12.03, 9.81], [-8.61, 7.97, 11.09], [-1.23, 10.25, 11.77], [-6.15, 5.24, 12.06], [-3.69, 10.94, 13.42], [-3.69, 14.02, 13.71], [-1.23, 8.26, 14.37], [-1.23, 12.31, 15.67], [-3.69, 9.98, 16.33], [-3.69, 14.98, 16.62], [-1.23, 9.28, 17.97], [-6.15, 6.2, 18.26], [-3.69, 11.96, 18.93], [-8.61, 7.91, 20.22], [-1.23, 10.25, 20.89], [-6.15, 5.24, 21.18], [-3.69, 10.94, 22.53], [-3.69, 14.02, 22.82], [-1.24, 8.28, 23.49], [-1.25, 12.25, 24.69], [-3.73, 9.96, 25.46], [-3.67, 15.04, 25.73], [-1.27, 9.21, 27.3], [-6.15, 5.98, 27.26], [-3.71, 12.25, 27.79], [-6.15, 11.81, 6.58], [-8.62, 10.06, 7.42], [1.23, 7.1, 7.4], [-6.15, 9.22, 8.88], [3.69, 6.14, 9.02], [1.23, 3.94, 9.81], [1.23, 7.97, 11.09], [-6.15, 10.25, 11.77], [-6.15, 13.33, 12.06], [1.23, 2.85, 13.42], [1.23, 5.93, 13.71], [-6.15, 8.26, 14.37], [-6.15, 12.31, 15.67], [-8.61, 9.98, 16.33], [1.23, 6.89, 16.62], [-6.15, 9.28, 17.97], [3.69, 6.2, 18.26], [1.23, 3.87, 18.93], [1.23, 7.91, 20.22], [-6.15, 10.25, 20.89], [-6.15, 13.33, 21.18], [1.23, 2.85, 22.53], [1.23, 5.93, 22.82], [-6.16, 8.27, 23.51], [-6.14, 12.26, 24.7], [-8.59, 9.94, 25.44], [1.22, 7.04, 25.74], [-6.12, 9.05, 27.35], [3.64, 6.13, 27.14], [1.24, 4.11, 27.63], [-1.23, 3.72, 6.58], [1.23, 10.06, 7.42], [-3.7, 7.1, 7.4], [-1.23, 1.13, 8.88], [-1.24, 6.14, 9.02], [-3.69, 3.94, 9.81], [-3.69, 7.97, 11.09], [-1.23, 2.16, 11.77], [-1.23, 5.24, 12.06], [1.23, 10.94, 13.42], [-3.69, 5.93, 13.71], [3.69, 8.26, 14.37], [-1.23, 4.22, 15.67], [1.23, 9.98, 16.33], [-3.69, 6.89, 16.62], [-1.23, 1.19, 17.97], [-1.23, 6.2, 18.26], [-3.69, 3.87, 18.93], [-3.69, 7.91, 20.22], [-1.23, 2.16, 20.89], [-1.23, 5.24, 21.18], [1.23, 10.94, 22.53], [-3.69, 5.93, 22.82], [3.71, 8.23, 23.5], [-1.22, 4.19, 24.69], [1.23, 9.98, 25.42], [-3.72, 7.0, 25.78], [-1.21, 1.04, 27.16], [-1.26, 6.15, 27.32], [-3.68, 4.06, 27.69], [-7.51, 11.76, 39.19], [-8.21, 8.87, 39.51], [-8.21, 8.87, 36.46], [-7.51, 11.75, 36.36], [-7.5, 11.79, 33.47], [-8.21, 8.88, 33.54], [-8.21, 8.86, 30.74], [-7.46, 11.7, 30.5], [0.23, 7.14, 39.19], [-0.47, 4.25, 39.51], [-0.47, 4.24, 36.46], [0.23, 7.13, 36.36], [0.25, 7.13, 33.49], [-0.47, 4.25, 33.53], [-0.52, 4.28, 30.74], [0.18, 7.05, 29.71], [-1.18, 1.36, 39.19], [3.04, 6.56, 39.51], [3.04, 6.55, 36.46], [-1.18, 1.35, 36.36], [-1.18, 1.32, 33.42], [3.02, 6.57, 33.29], [3.16, 6.5, 29.89], [-1.17, 1.43, 30.27], [-1.88, 10.61, 39.19], [-2.58, 7.71, 39.51], [-2.58, 7.71, 36.46], [-1.88, 10.6, 36.36], [-1.86, 10.62, 33.4], [-2.56, 7.72, 33.45], [-2.56, 7.63, 30.56], [-1.86, 10.6, 30.21], [-3.29, 4.83, 39.19], [0.93, 10.02, 39.51], [0.93, 10.02, 36.46], [-3.29, 4.82, 36.36], [-3.32, 4.84, 33.51], [0.94, 9.99, 33.51], [0.92, 9.93, 30.71], [-3.32, 4.79, 30.67], [-3.99, 14.07, 39.19], [-4.69, 11.18, 39.51], [-4.69, 11.18, 36.46], [-3.99, 14.07, 36.36], [-3.99, 14.08, 33.46], [-4.68, 11.17, 33.62], [-4.66, 11.2, 30.9], [-3.97, 14.08, 30.53], [-5.4, 8.29, 39.19], [-6.1, 5.4, 39.51], [-6.1, 5.4, 36.46], [-5.4, 8.29, 36.36], [-5.39, 8.26, 33.43], [-6.11, 5.41, 33.39], [-6.08, 5.6, 30.17], [-5.35, 8.41, 30.41]], "largest_force_eV_per_A": 0.048}, "run_times": ["structure search with the learned potential PET-MAD and D3 (146 atoms): 121 s on 16 vCPUs (AMD EPYC).", "r²SCAN+rVV10 potentials and edges of a bulk crystal in our DFT code (12 atoms): 16 s on 16 vCPUs (AMD EPYC).", "HSE06 band edges of a bulk crystal in our DFT code (12 atoms): 9 s on 16 vCPUs (AMD EPYC).", "r²SCAN+rVV10 relaxation of a slab in our DFT code, 3 runs (56 to 146 atoms): 45 to 386 s each on 16 vCPUs (AMD EPYC, Intel Xeon).", "r²SCAN+rVV10 single point of a slab in our DFT code (146 atoms): 342 s on 60 vCPUs (Intel Xeon).", "r²SCAN+rVV10 single point of a slab in our DFT code, 2 runs (56 to 90 atoms): 42 to 195 s each on 16 vCPUs (AMD EPYC, Intel Xeon)."]}